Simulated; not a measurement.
{"material": "P-3m1 SiTe₂(10-10) on F-43m ZnTe(110)", "family": "metals on semiconductors and insulators", "design": {"substrate": "ZnTe", "film": "SiTe2", "fit": 1}, "method": "One abrupt interface between two stoichiometric slabs in vacuum, at 0 K, with the film strained to the substrate. Indices are on the axes of each space group's standard setting. Each crystal was relaxed beforehand in r²SCAN+rVV10 in VASP. The learned potential PET-MAD ranked its faces and endings, and with D3 chose the arrangement, and but for magnetic metals and some other magnets set the film's thinning and inner displacements and each slab's far face, which DFT holds as they are. r²SCAN+rVV10 in our DFT code (PAW, 480 eV, dipole correction) relaxed up to 6 Å on each side of the interface, and the same atoms of each slab alone, for up to three pairs of endings. The values are those of the pair with the highest work of separation less the cost of its two cuts, which is the potential's less what the bare slabs gain in DFT. Band edges are those of the unstrained bulk crystals in HSE06, plus any spin–orbit shift from r²SCAN in VASP, lined up by the atoms' potentials in each slab's middle, and followed to the interface along any field there.", "check_against_measurements": {"summary": "The barriers were compared with published measurements on 249 pairs, whatever face was measured and with a pair's two barriers related by its measured gap, and were 0.45 eV off for electrons and 0.53 for holes (root mean square), with the largest misses on wide gaps. Their differences between two substrates under one metal beat predicting none, though for electrons only narrowly without the gaps of over 5 eV, but those between two metals on one substrate didn't: they were 0.44 eV off against 0.38, though 70% of those measured at 0.2 eV or more had the right sign. The works were compared with those of 62 pairs, mostly from liquid drops on ceramics or glass and then raised by 28% (the median by which the solid metals' calculated surface energies exceed their liquids' measured surface tensions), and were 0.76 J/m² too high on average, most of all on nitrides, SiC and diamond, and their differences were worse than predicting none (1.04 against 0.54 J/m²). The dipole is unchecked. Where two metals' barriers were calculated to differ by 0.65 eV or more, the measured difference was typically a third of that, so a ranking of metals is the calculation's, and may not hold in real contacts. The 25 electron barriers that were calculated at 0.6 eV or less, with 1.5 eV or more for holes, were 0.5 eV too low on average. About a fifth of the library was added after this comparison: most of its magnets, ordered alloys and semimetals, every crystal of over 24 atoms, and those with Pr, Nd or a noble gas. Eleven electron barriers with those metals, seven of them Cr's, were then 0.77 eV off, or 0.43 without Cr on BN, which was 2.2 eV too low. Three more were stopped unfinished.", "properties": {"electron barrier": {"bar": "missed, with an error in a change of substrate of 0.63 eV, against a bar of 0.40 and 1.31 for predicting no change", "least_change_taken_as_resolved": "0.65 eV"}, "hole barrier": {"bar": "missed, with an error in a change of substrate of 0.80 eV, against a bar of 0.40 and 1.71 for predicting no change", "least_change_taken_as_resolved": "0.8 eV"}}, "failed": {"a barrier's change between two metals on one substrate": "an error of 0.44 eV, against a bar of 0.40 and 0.38 for predicting no change", "work of separation": "an error in a change of 1.04 J/m², against a bar of 0.45 and 0.54 for predicting no change"}}, "known_limit": "Against measurements of liquid metals on crystals with a gap, this method's works of separation did worse than predicting no change. They are those of ideal, clean faces, and can be many times the measured ones, above all on diamond, SiC and nitrides. Our DFT code often warns that a k-mesh, which is shifted off Γ, lacks the crystal's symmetry. For 107 bulk crystals with that warning, the HSE06 gaps were within 0.1 eV of VASP's. Its effect on the slabs is untested.", "warnings": ["Nothing tests how far the two crystals would react in time, or whether this interface could be grown. Other faces, endings or oxygen contents can give very different values."], "caution": "Some of these results are doubtful; see the notes after them.", "substrate": {"formula": "ZnTe", "space_group": "F-43m", "lattice_lengths_A": [6.085, 6.085, 6.085], "face": "(110)", "cells_in_the_ending": 1, "outer_planes_before_relaxing": "ZnTe, ZnTe at 2.2 Å", "on_the_relaxed_bare_face": "each element's outermost atom lies at a depth of 0.0 Å for Te and 0.7 Å for Zn", "hse06_gap_eV": 2.03, "r2scan_rvv10_gap_without_spin_orbit_coupling_eV": 1.83, "spin_orbit_coupling_included": true, "bare_ionisation_energy_eV": 5.37, "bare_electron_affinity_eV": 3.33}, "film": {"formula": "SiTe2", "space_group": "P-3m1", "lattice_lengths_A": [3.786, 3.786, 6.783], "face": "(10-10)", "cells_in_the_ending": 1, "outer_planes_before_relaxing": "Te, Si at 1.1 Å, Te at 2.2 Å", "on_the_relaxed_bare_face": "each element's outermost atom lies at a depth of 0.0 Å for Te and 1.4 Å for Si", "note": "The lattice lengths are the unstrained crystal's, and the bare levels the strained film's.", "bare_work_function_eV": 4.78}, "fit": "5 cells of SiTe₂(10-10) on 5 of ZnTe(110), with [2-423] along [1-11], in 130.9 Å² and 150 atoms; the film is strained by +4.5% and −2.4% in the plane and +0.0% along its normal", "values": {"electron_barrier_eV": 1.62, "hole_barrier_eV": 0.41, "work_of_separation_J_per_m2": 0.16, "shortest_distance_across_A": 2.66, "interface_dipole_eV": -0.18}, "standard_errors": {}, "definitions": {"electron_barrier_eV": "The substrate's conduction edge less the Fermi level.", "hole_barrier_eV": "The Fermi level less the substrate's valence edge.", "work_of_separation_J_per_m2": "The energy to part the interface into two relaxed slabs, with the film still strained.", "shortest_distance_across_A": "The shortest distance between an atom of the substrate and one of the film.", "interface_dipole_eV": "How far joining raises the film's levels against the substrate's, from where a common vacuum level puts them."}, "search": ["the learned potential PET-MAD, with D3's dispersion, relaxed 32 placings, and has a work of separation of 0.19 J/m² for this one", "ZnTe ends, before relaxing and in one cell of its face, in ZnTe, ZnTe at 2.2 Å", "SiTe₂ ends, before relaxing and in one cell of its face, in Te, Si at 1.1 Å, Te at 2.2 Å"], "other_endings": [], "bonding": "shortest distance across 2.66 Å (Te–Zn, the film's atom first); contacts within 1.17 times their covalent radii and 0.7 Å of both atoms' shortest: Te–Zn 2.3 per nm² at 2.66–3.02 Å, Te–Te 0.8 per nm² at 3.19 Å", "structure": {"cell_A": [[-8.606, 6.085, 0.0], [-4.303, -12.171, 0.0], [0.0, 0.0, 46.08]], "symbols": "Zn Te Zn Te Zn Te Zn Te Zn Te Zn Te Zn Te Zn Te Zn Te Zn Te Zn Te Zn Te Zn Te Zn Te Zn Te Zn Te Zn Te Zn Te Zn Te Zn Te Zn Te Zn Te Zn Te Zn Te Zn Te Zn Te Zn Te Zn Te Zn Te Zn Te Zn Te Zn Te Zn Te Zn Te Zn Te Zn Te Zn Te Zn Te Zn Te Zn Te Zn Te Zn Te Zn Te Zn Te Zn Te Te Si Te Te Si Te Te Si Te Te Si Te Te Si Te Te Si Te Te Si Te Te Si Te Te Si Te Te Si Te Te Si Te Te Si Te Te Si Te Te Si Te Te Si Te Te Si Te Te Si Te Te Si Te Te Si Te Te Si Te", "substrate_atoms": 90, "positions_from_the_learned_potential_A": [[-8.61, -6.55, 7.56], [-6.46, -1.69, 6.83], [-6.46, -3.03, 9.09], [-8.61, -4.56, 9.2], [-8.61, -0.01, 11.34], [-6.45, -1.54, 11.3], [-6.45, -3.04, 13.46], [-8.61, -4.56, 13.46], [-8.61, -6.09, 15.62], [-6.45, -1.52, 15.62], [-6.45, -3.04, 17.77], [-8.61, -4.56, 17.77], [-8.61, -6.08, 19.91], [-6.46, -1.5, 19.87], [-6.43, -2.98, 22.02], [-8.61, -4.53, 22.07], [-8.56, -6.55, 23.69], [-6.42, -1.73, 24.27], [-8.61, -0.47, 7.56], [-6.46, 4.4, 6.83], [-6.46, 3.06, 9.09], [-8.61, 1.53, 9.2], [-8.61, 6.07, 11.34], [-6.45, 4.55, 11.3], [-6.45, 3.04, 13.46], [-8.61, 1.52, 13.46], [-8.61, -0.0, 15.62], [-10.76, -7.61, 15.62], [-6.45, 3.04, 17.77], [-8.61, 1.52, 17.77], [-8.62, -0.01, 19.89], [-10.75, -7.61, 19.91], [-6.37, 2.97, 22.0], [-8.6, 1.57, 22.0], [-8.47, -0.36, 23.7], [-6.4, 4.32, 24.24], [-4.31, -6.55, 7.56], [-2.15, -1.69, 6.83], [-2.15, -3.03, 9.09], [-4.31, -4.56, 9.2], [-4.3, -0.01, 11.34], [-2.15, -1.54, 11.3], [-2.15, -3.04, 13.46], [-4.3, -4.56, 13.46], [-4.3, -6.09, 15.62], [-2.15, -1.52, 15.62], [-2.15, -3.04, 17.77], [-4.3, -4.56, 17.77], [-4.3, -6.1, 19.9], [-2.13, -1.53, 19.92], [-2.15, -2.95, 22.16], [-4.29, -4.5, 21.99], [-4.53, -6.04, 24.05], [-2.16, -1.69, 24.42], [-4.31, -0.47, 7.56], [-6.46, -7.77, 6.83], [-6.46, -9.11, 9.09], [-4.31, 1.53, 9.2], [-8.61, -6.1, 11.34], [-6.45, -7.62, 11.3], [-6.45, -9.13, 13.46], [-4.3, 1.52, 13.46], [-4.3, -0.0, 15.62], [-6.45, -7.61, 15.62], [-6.45, -9.13, 17.77], [-4.3, 1.52, 17.77], [-4.27, -0.01, 19.9], [-6.46, -7.62, 19.93], [-6.45, -9.12, 22.11], [-4.25, 1.45, 22.06], [-4.32, -0.16, 24.18], [-6.42, -7.76, 24.36], [-8.61, 5.62, 7.56], [-10.76, -1.69, 6.83], [-10.76, -3.03, 9.09], [-4.31, -10.64, 9.2], [-4.3, -6.1, 11.34], [-10.76, -1.54, 11.3], [-10.76, -3.04, 13.46], [-4.3, -10.65, 13.46], [0.0, 0.0, 15.62], [-10.76, -1.52, 15.62], [-10.76, -3.04, 17.77], [-4.3, -10.65, 17.77], [-12.9, -6.08, 19.92], [-10.76, -1.55, 19.96], [-10.8, -3.07, 22.16], [-4.31, -10.68, 22.12], [-8.61, 5.76, 24.02], [-10.83, -1.33, 24.25], [-7.48, -2.32, 39.25], [-6.43, -4.0, 37.7], [-10.45, -7.69, 36.73], [-7.45, -4.85, 35.53], [-6.1, -2.75, 34.47], [-11.02, -5.39, 33.39], [-7.74, -3.12, 32.31], [-5.81, -4.6, 31.27], [-10.6, -7.3, 29.9], [-7.44, -4.89, 29.05], [-5.92, -3.15, 28.11], [-11.81, -5.21, 26.37], [-8.34, 1.33, 39.25], [-7.29, -0.35, 37.7], [-11.31, -4.03, 36.73], [-8.31, -1.2, 35.53], [-6.96, 0.9, 34.47], [-3.27, -7.82, 33.39], [-8.6, 0.53, 32.31], [-6.49, -0.93, 31.29], [-11.52, -3.63, 29.95], [-7.48, -1.15, 27.82], [-6.01, 0.97, 27.72], [-11.02, -1.86, 27.28], [-6.62, -5.97, 39.25], [-5.57, -7.65, 37.7], [-5.28, 0.83, 36.73], [-6.59, -8.5, 35.53], [-5.24, -6.4, 34.47], [-5.85, 3.13, 33.39], [-6.88, -6.78, 32.31], [-4.82, -8.21, 31.36], [-5.32, 1.33, 30.12], [-6.31, -8.25, 28.25], [-4.39, -6.59, 27.98], [-8.02, 2.62, 26.94], [-5.76, -9.62, 39.25], [-4.71, -11.3, 37.7], [-4.42, -2.82, 36.73], [-1.43, 0.02, 35.53], [-4.37, -10.05, 34.47], [-4.99, -0.52, 33.39], [-6.02, -10.43, 32.31], [-12.64, -5.85, 31.35], [-4.49, -2.45, 30.09], [-1.52, -0.24, 28.94], [-4.67, -10.24, 28.19], [-4.11, 1.4, 26.29], [-0.6, -1.1, 39.25], [-8.15, 3.3, 37.7], [-3.56, -6.47, 36.73], [-9.17, 2.45, 35.53], [-7.82, 4.55, 34.47], [-4.13, -4.17, 33.39], [-0.86, -1.91, 32.31], [-7.49, 2.68, 31.2], [-3.65, -5.97, 30.3], [-9.27, 1.89, 29.3], [-7.92, 5.0, 27.98], [-4.29, -4.51, 26.51]], "relaxed_positions_A": [[-8.61, -6.55, 7.56], [-6.46, -1.69, 6.83], [-6.46, -3.03, 9.09], [-8.61, -4.56, 9.2], [-8.61, -0.01, 11.34], [-6.45, -1.54, 11.3], [-6.45, -3.04, 13.46], [-8.61, -4.56, 13.46], [-8.61, -6.09, 15.62], [-6.45, -1.52, 15.62], [-6.45, -3.04, 17.77], [-8.61, -4.56, 17.77], [-8.6, -6.08, 19.91], [-6.46, -1.5, 19.88], [-6.43, -2.99, 22.03], [-8.61, -4.54, 22.08], [-8.56, -6.55, 23.69], [-6.42, -1.72, 24.28], [-8.61, -0.47, 7.56], [-6.46, 4.4, 6.83], [-6.46, 3.06, 9.09], [-8.61, 1.53, 9.2], [-8.61, 6.07, 11.34], [-6.45, 4.55, 11.3], [-6.45, 3.04, 13.46], [-8.61, 1.52, 13.46], [-8.61, 0.0, 15.62], [-10.76, -7.61, 15.62], [-6.45, 3.04, 17.77], [-8.61, 1.52, 17.77], [-8.62, -0.01, 19.89], [-10.74, -7.61, 19.92], [-6.37, 2.97, 22.03], [-8.59, 1.57, 22.0], [-8.48, -0.36, 23.68], [-6.4, 4.31, 24.29], [-4.31, -6.55, 7.56], [-2.15, -1.69, 6.83], [-2.15, -3.03, 9.09], [-4.31, -4.56, 9.2], [-4.3, -0.01, 11.34], [-2.15, -1.54, 11.3], [-2.15, -3.04, 13.46], [-4.3, -4.56, 13.46], [-4.3, -6.09, 15.62], [-2.15, -1.52, 15.62], [-2.15, -3.04, 17.77], [-4.3, -4.56, 17.77], [-4.3, -6.11, 19.9], [-2.13, -1.53, 19.93], [-2.14, -2.94, 22.18], [-4.29, -4.5, 21.98], [-4.48, -6.13, 23.97], [-2.15, -1.7, 24.45], [-4.31, -0.47, 7.56], [-6.46, -7.77, 6.83], [-6.46, -9.11, 9.09], [-4.31, 1.53, 9.2], [-8.61, -6.1, 11.34], [-6.45, -7.62, 11.3], [-6.45, -9.13, 13.46], [-4.3, 1.52, 13.46], [-4.3, 0.0, 15.62], [-6.45, -7.61, 15.62], [-6.45, -9.13, 17.77], [-4.3, 1.52, 17.77], [-4.27, -0.01, 19.9], [-6.45, -7.62, 19.93], [-6.44, -9.12, 22.11], [-4.24, 1.45, 22.06], [-4.3, -0.18, 24.16], [-6.42, -7.77, 24.36], [-8.61, 5.62, 7.56], [-10.76, -1.69, 6.83], [-10.76, -3.03, 9.09], [-4.31, -10.64, 9.2], [-4.3, -6.1, 11.34], [-10.76, -1.54, 11.3], [-10.76, -3.04, 13.46], [-4.3, -10.65, 13.46], [0.0, 0.0, 15.62], [-10.76, -1.52, 15.62], [-10.76, -3.04, 17.77], [-4.3, -10.65, 17.77], [-12.89, -6.08, 19.93], [-10.76, -1.55, 19.96], [-10.8, -3.05, 22.16], [-4.3, -10.69, 22.12], [-8.61, 5.76, 24.02], [-10.8, -1.37, 24.27], [-7.49, -2.28, 39.32], [-6.44, -3.96, 37.77], [-10.45, -7.65, 36.8], [-7.46, -4.81, 35.6], [-6.1, -2.71, 34.54], [-11.03, -5.35, 33.46], [-7.75, -3.09, 32.38], [-5.82, -4.58, 31.33], [-10.65, -7.27, 29.94], [-7.47, -4.89, 29.07], [-5.92, -3.18, 28.15], [-11.82, -5.19, 26.34], [-8.35, 1.37, 39.32], [-7.3, -0.31, 37.77], [-11.32, -4.0, 36.8], [-8.32, -1.16, 35.6], [-6.96, 0.94, 34.54], [-3.28, -7.78, 33.46], [-8.61, 0.56, 32.38], [-6.51, -0.91, 31.33], [-11.56, -3.65, 29.98], [-7.46, -1.16, 27.81], [-5.99, 0.96, 27.74], [-11.01, -1.87, 27.42], [-6.63, -5.93, 39.32], [-5.58, -7.62, 37.77], [-5.29, 0.87, 36.8], [-6.6, -8.47, 35.6], [-5.24, -6.36, 34.54], [-5.86, 3.17, 33.46], [-6.89, -6.74, 32.38], [-4.83, -8.2, 31.4], [-5.34, 1.36, 30.15], [-6.34, -8.22, 28.2], [-4.41, -6.57, 27.99], [-8.06, 2.6, 26.98], [-5.77, -9.59, 39.32], [-4.72, -11.27, 37.77], [-4.43, -2.78, 36.8], [-1.43, 0.05, 35.6], [-4.38, -10.02, 34.54], [-5.0, -0.48, 33.46], [-6.03, -10.39, 32.38], [-12.63, -5.81, 31.41], [-4.51, -2.46, 30.15], [-1.57, -0.24, 28.87], [-4.7, -10.22, 28.18], [-4.12, 1.42, 26.27], [-0.61, -1.07, 39.32], [-8.16, 3.34, 37.77], [-3.57, -6.43, 36.8], [-9.18, 2.49, 35.6], [-7.83, 4.59, 34.54], [-4.14, -4.13, 33.46], [-0.87, -1.87, 32.38], [-7.5, 2.71, 31.26], [-3.71, -5.94, 30.33], [-9.28, 1.9, 29.36], [-7.95, 5.02, 27.97], [-4.33, -4.49, 26.5]], "largest_force_eV_per_A": 0.037}, "notes_on_the_results": {"warnings": ["The joined cell has rearranged, moving an atom of Te in SiTe₂ by 2.3 Å, and another search could end elsewhere.", "The crystals have begun to react or mix, and the values include that. These atoms have lost at least half of their shortest bonds to their own crystal, and are bonded to the other: 1 Te of SiTe₂ (from Si to Zn).", "Alone, the slab of SiTe₂ has rearranged, moving an atom of Te by 2.4 Å. Its bare levels are that slab's, and the work is measured against it.", "In the joined cell, through much of the slab of SiTe₂, some distances between neighbours have changed by about 0.3 Å beyond any strain, so it may no longer have the structure that is named."]}, "run_times": ["structure search with the learned potential PET-MAD and D3 (150 atoms): 285 s on 16 vCPUs (AMD EPYC).", "r²SCAN+rVV10 potentials and edges of a bulk crystal in our DFT code (2 atoms): 4 s on 16 vCPUs (AMD EPYC).", "HSE06 band edges of a bulk crystal in our DFT code (2 atoms): 26 s on 16 vCPUs (Intel Xeon).", "r²SCAN+rVV10 relaxation of a slab in our DFT code, 3 runs (60 to 150 atoms): 73 to 633 s each on 16 vCPUs (AMD EPYC, Intel Xeon).", "r²SCAN+rVV10 single point of a slab in our DFT code (150 atoms): 246 s on 60 vCPUs (AMD EPYC).", "r²SCAN+rVV10 single point of a slab in our DFT code, 2 runs (60 to 90 atoms): 142 to 189 s each on 16 vCPUs (AMD EPYC)."]}